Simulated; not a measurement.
{"formula": "Mg2SiTe4", "space_group": "Pnma", "property": "orbital make-up of the electronic states", "method": {"name": "r²SCAN+rVV10, with Löwdin's projections of the states", "program": "our DFT code", "known_error": "In our tests on 61 crystals, our DFT code and VASP agreed within 0.05 eV on a centre and 1 point on a share nine times in ten, but another choice of orbitals often changes a share by 10 to 60% of itself, and typically moves a centre by 0.1 eV, or by 0.3 for an early metal's d and 0.7 for a metal's p."}, "notes": ["Our DFT code projects the states on free atoms' orbitals, made orthogonal by Löwdin's method, and our own script averages over energy, so counts and shares are approximate.", "A shell's centre is the mean energy of the middle 80% of its filled states, over all its element's atoms, and its marks are the means around their 10% and 90% points. Its count includes its share of the bonds, so a formally empty shell has one too.", "Energies are from the valence-band top, and states are counted down to −17 eV. A shell may have gaps between its marks, so its centre is a mean and needn't be a level. Weight in a distant band can pull a mark far out, and the centre too.", "The shares of the highest filled and the lowest empty state are means over any states that are degenerate with them. Those within 0.3 eV can differ, since a flatter band nearby can outweigh that state.", "These states are calculated without spin–orbit coupling, which would split Te 5p.", "The remaining notes are on the crystal's structure and ground state.", "The gap in r²SCAN+rVV10 is typically 20 to 30% too narrow, by our tests.", "With spin–orbit coupling a gap in r²SCAN+rVV10 is usually too narrow, so it needn't be nearer the real one than the gap without."], "caution": "Some of these results are doubtful; see the notes after them.", "values": {"filled_shells": {"Si 3p": {"electrons_per_atom": 2.5, "centre_eV": null, "lower_mark_eV": null, "upper_mark_eV": -2.0}, "Te 5s": {"electrons_per_atom": 1.8, "centre_eV": -10.71, "lower_mark_eV": -12.1, "upper_mark_eV": -6.8}, "Te 5p": {"electrons_per_atom": 4.8, "centre_eV": -2.16, "lower_mark_eV": -4.6, "upper_mark_eV": -0.5}}, "shares_within_0.3_eV_of_the_valence_band_top_percent": {"Te 5p": 96, "the rest": 3}, "shares_within_0.3_eV_of_the_conduction_band_bottom_percent": {"Te 5p": 49, "Si 3p": 4, "Te 5s": 2, "the rest": 45}, "shares_of_the_highest_filled_state_percent": {"Te 5p": 99, "the rest": 1}, "shares_of_the_lowest_empty_state_percent": {"Te 5p": 41, "Si 3p": 8, "Te 5s": 3, "the rest": 49}}, "structure": {"cell": {"a": 14.482, "b": 8.445, "c": 6.802}, "sites": [["Mg", "4a", 0, 0, 0], ["Mg", "4c", 0.2328, 0.25, 0.495], ["Si", "4c", 0.4125, 0.25, 0.9035], ["Te", "4c", 0.072, 0.25, 0.7475], ["Te", "4c", 0.408, 0.25, 0.2701], ["Te", "8d", 0.1688, 0.5165, 0.2456]], "relaxed_in": "r²SCAN+rVV10", "starting_structure": "a guess, made by putting other elements into another crystal's structure, and relaxing or resizing it with learned potentials"}, "ground_state": {"method": "r²SCAN+rVV10", "program": "our DFT code", "energy_above_hull_meV_per_atom": 10, "magnetic_order": "none"}, "notes_on_the_results": {"notes": ["Part of Si 3p lies far down, among the s bands, which pull its lower mark down to −10.9 eV, and can pull its centre too, which comes out at −5.02 eV, so neither is given as a value.", "The rest of the states lies in shells that aren't named, such as most elements' outer s, or in no orbital, as between the atoms. At the conduction-band bottom it is so large that the named shells are a poor description. Most metals' empty p shells aren't projected on, so their neighbours' counts and shares take in part of that weight.", "The remaining notes are on the crystal's structure and ground state.", "The ground state's band edges weren't searched for again with spin–orbit coupling, so its gap with that may be too wide."]}, "run_times": {"this_property": ["Our DFT code, r²SCAN+rVV10 single point with density of states (28 atoms, 36 k-points, 224-point k-mesh for the density of states): 64 s on 16 vCPUs (AMD EPYC)."]}}